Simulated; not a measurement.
{"formula": "Y2MnO2Se2", "space_group": "P-4m2", "property": "effective masses", "method": {"name": "r²SCAN without spin–orbit coupling or phonons, as the bare bands' conductivity masses, averaged over each edge's carriers at 300 K", "program": "The DFT code and BoltzTraP2 26.3.1", "known_error": "We have no test on magnets, whose masses depend strongly on the functional."}, "notes": ["A carrier's mass is the harmonic mean over directions.", "The distance to the next band is the least at one k-point, among the states within 0.1 eV of the edge.", "The moments are held in their order, which a real crystal may have lost at 300 K. Another order, even of nearly the same energy, can halve or double a heavy mass.", "Values are capped at 50 mₑ. A heavier mass is only rough, and the interpolation's noise can make it far too light.", "The remaining notes are on the crystal's structure and ground state.", "r²SCAN can choose the wrong magnetic order, or give one to a crystal that really has none."], "caution": "The crystal's structure or ground state is in some doubt; see the notes after the results.", "structure": {"cell": {"a": 3.857, "c": 8.95}, "sites": [["Y", "2g", 0, 0.5, 0.3753], ["Mn", "1a", 0, 0, 0], ["O", "1c", 0.5, 0.5, 0.5], ["O", "1d", 0, 0, 0.5], ["Se", "2g", 0, 0.5, 0.8184]], "relaxed_in": "r²SCAN", "starting_structure": "a guess, made by putting other elements into another crystal's structure, and relaxing or resizing it with learned potentials"}, "values": {"electron_mass_mₑ": 2.6, "electron_masses_by_direction_mₑ": {"in the ab plane": 1.8, "along c": 44}, "electron_density_of_states_mass_mₑ": 3.0, "effective_density_of_conduction_states_at_300_K_per_cm3": 1.3e+20, "distance_to_the_next_conduction_band_of_its_spin_eV": 0.13, "hole_mass_mₑ": 1.3, "hole_masses_by_direction_mₑ": {"in the ab plane": 0.89, "along c": "over 50"}, "hole_density_of_states_mass_mₑ": 2.6, "effective_density_of_valence_states_at_300_K_per_cm3": 1.1e+20, "distance_to_the_next_valence_band_of_its_spin_eV": 0.19}, "ground_state": {"method": "r²SCAN", "program": "dft", "energy_above_hull_meV_per_atom": 17, "magnetic_order": "antiferromagnetic"}, "notes_on_the_results": {"notes": ["Holes: 0.89 mₑ in the ab plane and 66 along c, with a harmonic mean of 1.33. Their density-of-states mass, with all bands and valleys, is 2.61 mₑ. At the edge's own wavevector, the next band of its spin lies 0.24 eV lower. Among the states within 0.1 eV of the edge, that vertical distance falls to about 0.19 eV.", "The magnetic cell is twice as large as the crystal's primitive cell. That folds the bands, so the next band can be the same one, brought from another wavevector.", "The remaining notes are on the crystal's structure and ground state.", "Learned potentials relaxed some other structures of this formula and put them higher, and DFT didn't calculate them, so one may still be lower.", "Without a U, the gap in r²SCAN of a compound with moments on an open d shell can be several times too narrow."]}, "run_times": {"this_property": ["r²SCAN single point with band energies, 5 runs (14 atoms, 147 k-points, spin-polarised): from 24 s (bands at 30 k-points) to 80 s (bands at 320 k-points) on 16 vCPUs (AMD EPYC), summing to 4.8 min.", "r²SCAN single point with band energies (14 atoms, 147 k-points, bands at 2 k-points, spin-polarised): 35 s on 4 vCPUs (AMD EPYC).", "BoltzTraP2, band interpolation and Boltzmann transport (14 atoms, 18 bands, 402 irreducible k-points): 7 s on 4 vCPUs (AMD EPYC).", "Together these used 80 vCPU-minutes."]}}